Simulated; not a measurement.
{"property": "segregation of a dopant, solute or vacancy to a planar fault", "host": "Rh", "host_structure": "fcc", "fault": "top of the slip by 1/6[1 1 -2] on (1 1 1)", "guest": "Y on a site of Rh", "series": ["Guests on sites of Rh at the top of the slip by 1/6[1 1 -2] on (1 1 1) in fcc Rh"], "definition": "A segregation energy is that of the cell with the guest at a site, less that with it at the reference, 9.9 Å from the fault's middle. A negative one means that the fault binds the guest. The crystal has slipped by 0.56 of the vector, where its energy is highest, so a negative one lowers the barrier to slip.", "method": "r²SCAN, with plane waves and PAW, in a fixed periodic cell of 120 sites, in which the faults lie 22 Å apart and the guest 9.3 Å from its images. The learned potential PET-MAD, which knows no charge, relaxed 15 starts, with the guest or its neighbours pushed off each site. r²SCAN relaxed every atom, from each ideal site, keeping each start's symmetry, with each atomic plane's centre held sideways. The plane waves faded out smoothly about a cutoff of 450 eV, with Gaussian smearing of 0.2 eV, and energies are taken to zero width. It was relaxed on 4×4×1 k-points, and its energy is on 7×7×2. The DFT code's search for lower electronic states ran on each final structure, on the coarser mesh, and included magnetic ones. PBEsol and RPBE repeated the main sites as single points on r²SCAN's structures, at 360 and 360 eV. The structures were scaled by 0.995 for PBEsol and 1.014 for RPBE, which brings the pure host to that functional's own volume. There is no spin–orbit coupling, and no vibration or temperature. Neighbours are listed out to 3.28 Å, or to 1.22 times the nearest one's distance if that is more.", "known_errors": "These segregation energies haven't been checked against measurements. Wider or longer cells, or denser k-meshes, moved the energies of ten substitutional solutes in nonmagnetic elemental metals by 0.005 eV (5%) on average, and at most by 0.02. Larger cells weren't tried in compounds. A search with three times the starts and no symmetry changed one of 13 cases drawn at random, none of them an interstitial, by over 0.01 eV. That was Ni in TiN, by 0.06, which can leave its site in several directions. A metal's expansion is an estimate, corrected by the finer mesh's stress and a guessed stiffness, and can differ by 0.05 Å from its relaxed structure's.", "segregation_energy_on_the_site_nearest_the_fault's_middle_eV": {"r2SCAN": -0.305, "PBEsol": -0.311, "RPBE": -0.278}, "agreement": "The methods agree on the sign. They span 0.033, or 11% of their mean size.", "sites": [{"height_ang": -1.14, "segregation_energy_eV": {"r2SCAN": -0.305, "PBEsol": -0.311, "RPBE": -0.278}, "r2SCAN": {"without_the_guest": {"neighbours_ang": "2 Rh at 2.649, 3 Rh at 2.680, 6 Rh at 2.688, 1 Rh at 3.193", "bader_charge_e": -0.01}, "neighbours_ang": "2 Rh at 2.705, 2 Rh at 2.745, 4 Rh at 2.762, 2 Rh at 2.814, 1 Rh at 2.830, 1 Rh at 3.099, 1 Rh at 3.222", "move_off_the_site_ang": 0.11, "bader_charge_e": 1.59, "segregation_on_the_coarser_mesh_eV": -0.306}}, {"height_ang": -3.32, "segregation_energy_eV": {"r2SCAN": -0.149, "PBEsol": -0.131, "RPBE": -0.125}, "r2SCAN": {"without_the_guest": {"neighbours_ang": "3 Rh at 2.680, 9 Rh at 2.687", "bader_charge_e": 0.01}, "neighbours_ang": "4 Rh at 2.741, 3 Rh at 2.747, 1 Rh at 2.750, 1 Rh at 2.761, 2 Rh at 2.793, 1 Rh at 2.803", "move_off_the_site_ang": 0.05, "bader_charge_e": 1.58, "segregation_on_the_coarser_mesh_eV": -0.155}}, {"height_ang": -5.52, "segregation_energy_eV": {"r2SCAN": 0.052}, "r2SCAN": {"without_the_guest": {"neighbours_ang": "12 Rh at 2.687", "bader_charge_e": 0.0}, "neighbours_ang": "4 Rh at 2.742, 2 Rh at 2.746, 3 Rh at 2.765, 3 Rh at 2.769", "move_off_the_site_ang": 0.01, "bader_charge_e": 1.58, "segregation_on_the_coarser_mesh_eV": 0.048}}, {"height_ang": -7.71, "segregation_energy_eV": {"r2SCAN": 0.021}, "r2SCAN": {"without_the_guest": {"neighbours_ang": "12 Rh at 2.688", "bader_charge_e": 0.0}, "neighbours_ang": "6 Rh at 2.745, 6 Rh at 2.767", "move_off_the_site_ang": 0.0, "bader_charge_e": 1.58, "segregation_on_the_coarser_mesh_eV": 0.016}}, {"height_ang": -9.91, "role": "the reference", "stands_at_eV": 0.0, "r2SCAN": {"without_the_guest": {"neighbours_ang": "12 Rh at 2.688", "bader_charge_e": 0.0}, "neighbours_ang": "6 Rh at 2.744, 6 Rh at 2.767", "move_off_the_site_ang": 0.0, "bader_charge_e": 1.58}}], "change_in_the_fault's_energy_for_each_percent_of_those_sites_mJ_per_m2": {"about": "It's an estimate for dilute guests spread at random, with no segregation. One part sums the energies on the 6 atomic planes of Rh nearest the fault, and is uncertain by about 3.2, from the reference alone. The other is from the fault's own stress, as each per cent changes the lattice by +0.227%, taken as alike along all axes.", "r2SCAN": -21.2, "its_parts": {"from_the_sites": -20.6, "from_the_lattice": -0.7}}, "relaxation_volume_at_the_reference_from_the_cell's_pressure_r2SCAN_ang3": 9.4, "clean_fault_r2SCAN": {"energy_mJ_per_m2": 496, "expansion_along_the_normal_ang": 0.06, "volume_for_each_site_ang3": 13.77}, "perfect_crystal_r2SCAN": {"space_group": "Fm-3m (225)", "unstrained_cell_to_which_the_indices_refer": {"a_ang": 3.801, "b_ang": 3.801, "c_ang": 3.801, "alpha": 90.0, "beta": 90.0, "gamma": 90.0}, "bulk_modulus_at_fixed_shape_and_sites_GPa": 281}, "structures_r2SCAN": {"about": "The atoms are those nearest the guest, in Å from it, with z along the fault's normal.", "cell_ang": [[8.063, -4.655, 0.0], [0.0, 9.311, 0.0], [-0.591, 1.21, 22.007]], "at_a_height_of_-1.14_ang": ["Y 0.000 0.000 0.000", "Rh -0.623 1.293 2.293", "Rh 0.807 -1.186 2.294", "Rh 1.364 -2.379 -0.094", "Rh -1.379 2.371 -0.097", "Rh 2.757 0.005 -0.132", "Rh -2.758 0.006 -0.134", "Rh 1.382 2.387 -0.132", "Rh -1.376 -2.391 -0.132", "Rh 1.364 -0.789 -2.330", "Rh -0.002 1.578 -2.330", "Rh -1.369 -0.789 -2.348", "Rh -1.930 -1.113 2.154", "Rh 2.067 1.194 2.164", "Rh 0.003 -3.087 -2.291", "Rh -2.674 1.548 -2.292", "Rh 2.673 1.545 -2.302", "Rh -0.588 -3.436 2.168", "Rh -3.271 1.211 2.168", "Rh 3.432 -1.107 2.169", "Rh 0.757 3.528 2.169", "Rh -0.593 -0.342 4.372", "Rh 2.099 -3.463 2.189", "Rh -1.950 3.550 2.189", "Rh 4.025 -2.321 -0.117", "Rh 0.001 4.648 -0.119", "Rh 2.691 -3.103 -2.307", "Rh -1.341 3.883 -2.308", "Rh 4.036 -0.781 -2.317", "Rh -2.696 -3.107 -2.316"], "at_the_reference": ["Y 0.000 0.000 0.000", "Rh -1.372 -2.375 -0.001", "Rh 1.372 2.377 -0.001", "Rh 2.744 0.001 -0.001", "Rh 1.373 -2.376 0.001", "Rh -2.745 0.001 -0.001", "Rh -1.373 2.377 -0.002", "Rh 0.000 -1.590 2.263", "Rh 1.378 -0.793 -2.265", "Rh -1.377 0.796 2.264", "Rh -1.377 -0.795 -2.264", "Rh 0.001 1.592 -2.264", "Rh 1.379 0.797 2.264", "Rh -2.675 -1.543 2.192", "Rh 0.000 -3.088 -2.192", "Rh 2.674 -1.543 2.192", "Rh 2.675 1.545 -2.192", "Rh -2.675 1.545 -2.193", "Rh 0.000 3.090 2.191", "Rh -4.032 -2.326 -0.001", "Rh 0.000 -4.655 -0.001", "Rh -4.032 2.329 -0.001", "Rh 2.694 3.107 2.207", "Rh -2.694 -3.105 -2.208", "Rh 1.343 -3.886 2.207", "Rh 2.695 -3.106 -2.208", "Rh -4.037 0.782 2.206", "Rh -2.695 3.107 2.206", "Rh 4.038 -0.780 -2.208", "Rh -1.343 3.887 -2.209"]}, "run_times": ["r²SCAN relaxation of the perfect crystal, in the DFT code (1 atoms): 13 s on 8 vCPUs (AMD EPYC).", "r²SCAN single points of the perfect crystal, in the DFT code (10 atoms): 175 s on 8 vCPUs (AMD EPYC).", "r²SCAN relaxations and single points along a slip, in the DFT code, 2 runs (10 atoms): 179 to 1,861 s each on 16 vCPUs (AMD EPYC).", "a search of a guest's sites and forms on the learned potential PET-MAD (120 atoms): 40 s on 16 vCPUs (AMD EPYC).", "r²SCAN runs of the wide cell without a guest, in the DFT code, 2 runs (120 atoms): 184 to 1,125 s each on 16 vCPUs (AMD EPYC).", "r²SCAN relaxation and single point of a guest at one site, in the DFT code, 5 runs (120 atoms): 1,717 to 5,603 s each on 16 vCPUs (AMD EPYC, Intel Xeon).", "PBEsol search for the perfect crystal's volume, in the DFT code (1 atoms): 7 s on 8 vCPUs (AMD EPYC).", "PBEsol single points on r²SCAN's structures, in the DFT code, 3 runs (120 atoms): 913 to 1,418 s each on 16 vCPUs (AMD EPYC, Intel Xeon, Intel Xeon 6975P-C).", "RPBE search for the perfect crystal's volume, in the DFT code (1 atoms): 8 s on 8 vCPUs (AMD EPYC).", "RPBE single points on r²SCAN's structures, in the DFT code, 3 runs (120 atoms): 821 to 2,233 s each on 16 vCPUs (AMD EPYC, Intel Xeon)."]}